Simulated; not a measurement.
{"formula": "Rb2BO2(OH)", "space_group": "Pnma", "property": "orbital make-up of the electronic states", "method": {"name": "r²SCAN, with Löwdin's projections of the states", "program": "our DFT code", "known_error": "In our tests on 61 crystals, our DFT code and VASP agreed within 0.05 eV on a centre and 1 point on a share nine times in ten, but another choice of orbitals often changes a share by 10 to 60% of itself, and typically moves a centre by 0.1 eV, or by 0.3 for an early metal's d and 0.7 for a metal's p."}, "notes": ["Our DFT code projects the states on free atoms' orbitals, made orthogonal by Löwdin's method, and our own script averages over energy, so counts and shares are approximate.", "A shell's centre is the mean energy of the middle 80% of its filled states, over all its element's atoms, and its marks are the means around their 10% and 90% points. Its count includes its share of the bonds, so a formally empty shell has one too.", "What a shell has below the lowest energy that is counted, as in the 2s bands of N, O and F, is left out, so its count can be short.", "Energies are from the valence-band top, and states are counted down to −12 eV, or −17 for Rb 4p. A shell may have gaps between its marks, so its centre is a mean and needn't be a level. Weight in a distant band can pull a mark far out, and the centre too.", "The shares of the highest filled and the lowest empty state are means over any states that are degenerate with them. Those within 0.3 eV can differ, since a flatter band nearby can outweigh that state.", "These states are calculated without spin–orbit coupling, which would split Rb 4p.", "The remaining notes are on the crystal's structure and ground state.", "The gap in r²SCAN is typically 20 to 30% too narrow, by our tests."], "caution": "Some of these results are doubtful; see the notes after them.", "structure": {"cell": {"a": 9.387, "b": 4.394, "c": 10.964}, "sites": [["Rb", "4c", 0.0658, 0.25, 0.1167], ["Rb", "4c", 0.166, 0.25, 0.4408], ["H", "4c", 0.4334, 0.25, 0.7702], ["B", "4c", 0.1529, 0.25, 0.7538], ["O", "4c", 0.0227, 0.25, 0.68], ["O", "4c", 0.1394, 0.25, 0.8765], ["O", "4c", 0.276, 0.25, 0.6895]], "relaxed_in": "r²SCAN", "starting_structure": "a guess, made by putting other elements into another crystal's structure, and relaxing or resizing it with learned potentials"}, "values": {"filled_shells": {"Rb 4p": {"electrons_per_atom": 6.0, "centre_eV": -9.8, "lower_mark_eV": -10.2, "upper_mark_eV": -9.3}, "H 1s": {"electrons_per_atom": 0.4, "centre_eV": -6.92, "lower_mark_eV": -8.3, "upper_mark_eV": -3.2}, "B 2p": {"electrons_per_atom": 1.1, "centre_eV": -3.93, "lower_mark_eV": -7.2, "upper_mark_eV": -2.3}, "O 2p": {"electrons_per_atom": 5.1, "centre_eV": -2.43, "lower_mark_eV": -6.1, "upper_mark_eV": -0.4}}, "shares_within_0.3_eV_of_the_valence_band_top_percent": {"O 2p": 96, "the rest": 3}, "shares_within_0.3_eV_of_the_conduction_band_bottom_percent": {"O 2p": 2, "the rest": 98}, "shares_of_the_highest_filled_state_percent": {"O 2p": 97, "the rest": 3}, "shares_of_the_lowest_empty_state_percent": {"the rest": 99}}, "ground_state": {"method": "r²SCAN", "program": "our DFT code", "energy_above_hull_meV_per_atom": 0, "magnetic_order": "none"}, "notes_on_the_results": {"notes": ["The highest energy at which Rb 4p holds most of the states is −9.26 eV, and the next band begins 1.35 eV above that.", "The rest of the states lies in shells that aren't named, such as most elements' outer s, or in no orbital, as between the atoms. At the conduction-band bottom it is so large that the named shells are a poor description. Most metals' empty p shells aren't projected on, so their neighbours' counts and shares take in part of that weight."]}, "run_times": {"this_property": ["Our DFT code, r²SCAN single point with density of states (28 atoms, 54 k-points, 390-point k-mesh for the density of states): 91 s on 16 vCPUs (Intel Xeon)."]}}